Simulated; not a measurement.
{"material": "amorphous Ta₄₀Si₃₉Y₁₂Ti₉ oxide", "family": "silicate, aluminate and oxynitride glasses", "design": {"Al": 0, "Mg": 0, "Sr": 0, "La": 0, "Y": 12, "Sc": 0, "Ta": 40, "Ti": 9, "nitrogen": 0}, "nominal_atomic_percent": {"Ta": 12.74, "Si": 12.42, "Y": 3.82, "Ti": 2.87, "O": 68.15}, "method": "One small cell of this glass, which a learned potential quenched from the melt. r²SCAN in the DFT code relaxed the atoms without spin, in a cell whose volume the potential had set, and HSE06 was run on the result. A gap lies between a cell's highest filled and lowest empty levels at Γ, so tail and defect states count. The formation energy is from the elements' crystals and O₂ and N₂ molecules, with no correction. The quench is many orders of magnitude faster than any real melt's, and the glass has no hydrogen or pores, so a deposited film may be denser or lighter. This composition may crystallise or unmix when it is really melted.", "check_against_measurements": "None of these values has been checked against measurements.", "atoms_in_the_cell": {"O": 56, "Si": 10, "Ta": 11, "Ti": 2, "Y": 3}, "shows_crystalline_order": false, "formation_energy_ev_per_atom": -3.054, "r2scan_gap_ev": 2.924, "hse06_gap_ev": 4.163, "relaxation": {"converged": true, "steps": 24, "energy_change_ev": -0.584, "largest_force_left_ev_per_angstrom": 0.04}, "structure_from_the_learned_potential": {"cubic_cell_side_angstrom": 10.699, "positions_angstrom": {"O": [[6.862, 6.492, 4.247], [5.142, 1.584, 7.374], [8.899, 4.42, 4.228], [4.026, 5.624, 0.333], [9.39, 8.998, 3.329], [4.079, 3.195, 1.393], [2.028, 8.813, 6.579], [7.706, 1.155, 8.103], [8.373, 4.35, 7.729], [9.834, 10.316, 6.71], [2.255, 9.74, 3.363], [0.634, 6.546, 3.868], [5.634, 4.487, 7.029], [0.242, 8.495, 8.856], [8.813, 0.631, 4.356], [5.294, 6.602, 9.015], [10.062, 8.117, 0.805], [10.643, 6.024, 10.207], [9.332, 3.743, 10.401], [2.957, 0.911, 0.799], [7.183, 6.762, 6.836], [10.155, 2.464, 5.623], [4.743, 8.264, 0.416], [1.579, 6.881, 1.452], [9.878, 2.152, 8.225], [2.763, 7.379, 9.626], [6.82, 9.494, 6.767], [7.601, 10.683, 2.086], [7.354, 8.222, 0.882], [6.617, 3.902, 9.449], [4.572, 8.064, 5.763], [0.529, 4.276, 1.417], [0.385, 1.005, 1.791], [1.147, 3.749, 3.874], [3.816, 1.252, 3.254], [1.551, 1.285, 4.624], [7.737, 1.663, 0.0], [4.303, 9.703, 7.793], [6.957, 9.259, 4.192], [6.233, 10.167, 9.759], [10.106, 7.369, 6.414], [3.58, 3.058, 5.6], [3.378, 5.24, 2.836], [5.584, 1.053, 1.337], [3.682, 10.537, 5.412], [7.964, 6.441, 9.546], [7.206, 2.011, 5.817], [5.993, 3.78, 4.327], [5.938, 4.99, 1.934], [7.813, 2.675, 2.437], [1.654, 2.02, 7.461], [0.943, 0.984, 9.844], [8.456, 5.685, 1.879], [1.05, 3.604, 9.532], [1.435, 9.513, 0.562], [1.024, 4.556, 6.438]], "Si": [[3.571, 9.247, 6.404], [8.223, 10.043, 3.522], [0.087, 4.43, 10.549], [4.391, 4.767, 1.632], [4.246, 6.992, 10.196], [4.063, 1.628, 1.709], [7.215, 1.516, 1.511], [2.781, 0.324, 4.142], [1.376, 0.473, 0.636], [0.732, 2.169, 8.775]], "Ta": [[5.983, 10.682, 7.938], [1.474, 5.346, 2.774], [8.927, 1.256, 6.357], [6.438, 7.938, 5.507], [7.276, 4.838, 3.343], [6.748, 5.541, 8.312], [5.476, 2.986, 5.998], [8.153, 2.833, 9.209], [1.07, 7.792, 10.385], [1.681, 2.967, 5.753], [8.658, 6.906, 0.522]], "Ti": [[6.076, 9.485, 0.711], [0.209, 8.781, 7.038]], "Y": [[10.104, 2.343, 3.281], [9.732, 5.281, 6.094], [0.636, 8.549, 2.739]]}}, "structure_relaxed_by_dft": {"cubic_cell_side_angstrom": 10.699, "positions_angstrom": {"O": [[6.642, 6.508, 4.245], [5.161, 1.594, 7.263], [8.736, 4.587, 4.346], [3.903, 5.503, 0.225], [9.539, 9.104, 3.3], [4.205, 3.083, 1.248], [2.011, 8.869, 6.504], [7.659, 1.233, 8.127], [8.462, 4.517, 7.783], [9.88, 10.414, 6.817], [2.267, 9.725, 3.358], [0.768, 6.483, 3.912], [5.749, 4.549, 6.982], [0.233, 8.433, 8.817], [8.943, 0.662, 4.533], [5.277, 6.529, 8.96], [9.951, 7.893, 0.7], [0.288, 5.811, 9.973], [9.329, 3.793, 10.404], [3.151, 0.645, 0.696], [7.189, 6.909, 6.862], [10.181, 2.598, 5.754], [4.579, 8.164, 0.289], [1.542, 6.741, 1.418], [9.882, 2.113, 8.337], [2.701, 7.29, 9.492], [6.792, 9.622, 6.716], [7.975, 0.274, 2.246], [7.069, 8.568, 1.153], [6.623, 3.938, 9.397], [4.597, 8.186, 5.682], [0.459, 4.219, 1.462], [0.653, 0.984, 1.709], [1.131, 3.727, 3.947], [3.662, 1.334, 3.201], [1.449, 1.266, 4.61], [7.642, 1.74, 0.073], [4.279, 9.746, 7.742], [7.102, 9.297, 4.196], [6.11, 10.183, 9.756], [10.105, 7.478, 6.328], [3.562, 3.089, 5.682], [3.373, 5.073, 2.748], [5.626, 0.873, 1.512], [3.641, 10.633, 5.384], [7.859, 6.499, 9.75], [7.287, 2.227, 5.871], [5.829, 3.814, 4.254], [5.902, 5.094, 1.827], [7.581, 2.88, 2.454], [1.644, 1.948, 7.47], [1.05, 0.717, 9.752], [8.35, 5.86, 1.994], [1.106, 3.318, 9.715], [1.421, 9.324, 0.585], [1.14, 4.583, 6.525]], "Si": [[3.547, 9.324, 6.349], [8.381, 10.125, 3.6], [0.151, 4.315, 10.558], [4.397, 4.687, 1.529], [4.15, 6.845, 10.062], [4.082, 1.547, 1.674], [7.22, 1.56, 1.621], [2.71, 0.345, 4.113], [1.517, 0.267, 0.553], [0.761, 2.006, 8.815]], "Ta": [[5.94, 0.023, 7.897], [1.493, 5.274, 2.753], [8.959, 1.349, 6.442], [6.449, 7.962, 5.431], [7.193, 4.78, 3.325], [6.863, 5.586, 8.272], [5.513, 3.057, 5.973], [8.13, 2.844, 9.289], [1.003, 7.585, 10.29], [1.697, 2.986, 5.842], [8.275, 7.158, 0.725]], "Ti": [[5.666, 9.535, 0.613], [0.198, 8.845, 7.025]], "Y": [[10.434, 2.123, 3.32], [9.847, 5.303, 6.088], [0.736, 8.43, 2.73]]}}, "run_times": ["a learned potential's quench at 7 K/ps in LAMMPS, 4 melts to a run, 4 runs (398 to 399 atoms): 3,867 to 3,957 s each on 4 vCPUs (AMD EPYC).", "a learned potential's quench of 6 small cells in LAMMPS (82 atoms): 170 s on 4 vCPUs (AMD EPYC).", "r²SCAN relaxation, 6 runs (78 to 82 atoms): 47 to 307 s each on 16 vCPUs (AMD EPYC, Intel Xeon).", "r²SCAN single point, 6 runs (78 to 82 atoms): 8 to 27 s each on 16 vCPUs (AMD EPYC, Intel Xeon).", "HSE06 single point, 6 runs (78 to 82 atoms): 16 to 41 s each on 16 vCPUs (AMD EPYC, Intel Xeon)."]}